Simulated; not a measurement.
{"material": "I-42m Cu₂CdGeTe₄(001) on Pm-3m SrZrO₃(100)", "family": "junctions of semiconductors and insulators", "design": {"substrate": "SrZrO3 Pm-3m", "film": "Cu2CdGeTe4", "fit": 1}, "method": "One abrupt interface between two stoichiometric slabs in vacuum, at 0 K, with the film strained to the substrate. Indices are on the axes of each space group's standard setting. Each crystal was relaxed beforehand in r²SCAN+rVV10 in VASP. The learned potential PET-MAD ranked its faces and endings, and with D3 chose the arrangement, and but for magnetic metals and some other magnets set the film's thinning and inner displacements and each slab's far face, which DFT holds as they are. r²SCAN+rVV10 in our DFT code (PAW, 480 eV, dipole correction) relaxed up to 6 Å on each side of the interface, and the same atoms of each slab alone, for up to three pairs of endings. The values are those of the pair with the highest work of separation less the cost of its two cuts, which is the potential's less what the bare slabs gain in DFT. Band edges are those of the unstrained bulk crystals in HSE06, plus any spin–orbit shift from r²SCAN in VASP, lined up by the atoms' potentials in each slab's middle, and followed to the interface along any field there.", "check_against_measurements": {"summary": "The valence offsets were compared with published measurements on 103 pairs, whatever face was measured, and the conduction offsets on 40, many of them derived from measured gaps. They were 0.91 and 0.93 eV off (root mean square). Half of the valence offsets were within 0.38 eV, but 19 missed by over 1 eV, and the worst by 3.9 eV. Sorted afterwards, those with a face that is said to be made neutral by a partly filled plane, or with a warning of a field, did no better than predicting no change, and those with a gap of over 6 eV were about 1.2 eV off. The work and the dipole are unchecked. About a fifth of the library was added after this comparison: most of its magnets, ordered alloys and semimetals, every crystal of over 24 atoms, and those with Pr, Nd or a noble gas.", "properties": {"valence offset": {"bar": "missed, with a mean error in a change of 0.92 eV, against a bar of 0.35 and 1.76 for predicting no change", "least_change_taken_as_resolved": "0.95 eV"}, "conduction offset": {"bar": "missed, with a mean error in a change of 0.70 eV, against a bar of 0.35 and 1.42 for predicting no change", "least_change_taken_as_resolved": "0.95 eV"}}}, "warnings": ["Spin–orbit coupling may close or invert Cu₂CdGeTe₄'s gap, which these edges don't allow for, so they may be out by a few tenths of an eV.", "Nothing tests how far the two crystals would react in time, or whether this interface could be grown. Other faces, endings or oxygen contents can give very different values."], "caution": "Some of these results are doubtful; see the notes after them.", "substrate": {"formula": "SrZrO3", "space_group": "Pm-3m", "lattice_lengths_A": [4.14, 4.14, 4.14], "face": "(100)", "cells_in_the_ending": 1, "outer_planes_before_relaxing": "ZrO₂, SrO at 2.1 Å", "on_the_relaxed_bare_face": "each element's outermost atom lies at a depth of 0.0 Å for O, 0.3 Å for Zr and 2.1 Å for Sr", "hse06_gap_eV": 4.85, "r2scan_rvv10_gap_without_spin_orbit_coupling_eV": 3.9, "spin_orbit_coupling_included": true, "bare_ionisation_energy_eV": 5.91, "bare_electron_affinity_eV": 1.07}, "film": {"formula": "Cu2CdGeTe4", "space_group": "I-42m", "lattice_lengths_A": [6.153, 6.153, 11.938], "face": "(001)", "cells_in_the_ending": 1, "outer_planes_before_relaxing": "Cu, Te₂ at 1.3 Å, CdGe at 3.0 Å (the cut goes through a plane of Cu₂, and leaves it partly filled, with Cu)", "on_the_relaxed_bare_face": "each element's outermost atom lies at a depth of 0.0 Å for Cu, 0.1 Å for Te, 1.7 Å for Cd and 1.9 Å for Ge", "note": "The lattice lengths are the unstrained crystal's, and the bare levels the strained film's.", "hse06_gap_eV": 0.53, "r2scan_rvv10_gap_without_spin_orbit_coupling_eV": 0.16, "spin_orbit_coupling_included": true, "bare_ionisation_energy_eV": 4.72, "bare_electron_affinity_eV": 4.2}, "fit": "1 cell of Cu₂CdGeTe₄(001) on 2 of SrZrO₃(100), with [100] along [011], in 34.3 Å² and 82 atoms; the film is strained by −4.8% and −4.8% in the plane and +6.4% along its normal", "values": {"valence_offset_eV": 1.8, "conduction_offset_eV": -2.53, "work_of_separation_J_per_m2": 0.87, "shortest_distance_across_A": 1.91, "interface_dipole_eV": 0.6, "alignment": "straddling (type I), with the lower conduction edge in Cu₂CdGeTe₄ and the higher valence edge in Cu₂CdGeTe₄"}, "standard_errors": {"work_of_separation_J_per_m2": 0.02, "valence_offset_eV": 0.23, "conduction_offset_eV": 0.23, "interface_dipole_eV": 0.65}, "definitions": {"valence_offset_eV": "The film's valence edge less the substrate's.", "conduction_offset_eV": "The film's conduction edge less the substrate's.", "work_of_separation_J_per_m2": "The energy to part the interface into two relaxed slabs, with the film still strained.", "shortest_distance_across_A": "The shortest distance between an atom of the substrate and one of the film.", "interface_dipole_eV": "How far joining raises the film's levels against the substrate's, from where a common vacuum level puts them.", "standard_errors": "Rough allowances for tied endings, a field in a slab, charge in r²SCAN's bands or a semimetal's gap on the k-mesh. They aren't statistical, and leave out the method's own error."}, "search": ["the learned potential PET-MAD, with D3's dispersion, relaxed 32 placings of 2 pairs of endings, and has a work of separation of 0.93 J/m² for this one", "SrZrO₃ ends, before relaxing and in one cell of its face, in ZrO₂, SrO at 2.1 Å", "Cu₂CdGeTe₄ ends, before relaxing and in one cell of its face, in Cu, Te₂ at 1.3 Å, CdGe at 3.0 Å (the cut goes through a plane of Cu₂, and leaves it partly filled, with Cu)"], "other_endings": ["in the same DFT with SrZrO₃ ending in SrO, ZrO₂ at 2.1 Å, which ranks 0.01 J/m² behind: valence offset +2.27 eV, conduction offset −2.06 eV, dipole +1.90 eV and work of separation 0.83 J/m², with a bare ionisation energy of 5.09 eV for SrZrO₃ and Cu–O nearest across (its joined cell's furthest atom, of Cu, moved 0.62 Å; less sure, for a rearranged bare slab)", "another pair of endings ties with the first, in this ranking or in the potential's alone, so its values could have come first"], "bonding": "shortest distance across 1.91 Å (Cu–O, the film's atom first); contacts within 1.17 times their covalent radii and 0.7 Å of both atoms' shortest: Cu–O 2.9 per nm² at 1.91 Å, Te–Zr 5.8 per nm² at 3.24 Å", "structure": {"cell_A": [[4.14, 4.14, 0.0], [-4.14, 4.14, 0.0], [0.0, 0.0, 57.6]], "symbols": "Sr O Zr O O Sr O Zr O O Sr O Zr O O Sr O Zr O O Sr O Zr O O Sr O Zr O O Sr O Zr O O Sr O Zr O O Sr O Zr O O Sr O Zr O O Cu Te Te Cd Ge Te Te Cu Cu Te Te Cd Ge Te Te Cu Cu Te Te Cd Ge Te Te Cu Cu Te Te Cd Ge Te Te Cu", "substrate_atoms": 50, "positions_from_the_learned_potential_A": [[-4.13, 4.15, 7.02], [2.05, 2.05, 6.71], [-2.07, 6.21, 8.73], [-0.0, 2.06, 8.79], [-2.07, 4.14, 8.79], [-0.0, 8.28, 10.92], [-2.07, 6.21, 10.86], [2.07, 2.07, 12.92], [0.0, 2.07, 12.92], [-2.07, 4.14, 12.92], [0.0, 0.0, 14.99], [2.07, 2.07, 14.99], [2.07, 2.07, 17.06], [0.0, 2.07, 17.06], [-2.07, 4.14, 17.06], [0.0, 0.0, 19.13], [2.07, 2.07, 19.13], [2.06, 2.09, 21.18], [0.0, 1.61, 21.14], [-1.63, 4.14, 21.29], [4.07, 4.15, 23.32], [2.0, 2.37, 23.23], [-2.07, 6.17, 25.21], [-0.0, 2.11, 25.18], [-2.1, 4.14, 24.86], [0.01, 4.15, 7.02], [2.05, 6.19, 6.71], [2.07, 6.21, 8.73], [-0.0, 6.2, 8.79], [2.07, 4.14, 8.79], [-0.0, 4.14, 10.92], [2.07, 6.21, 10.86], [2.07, 6.21, 12.92], [0.0, 6.21, 12.92], [2.07, 4.14, 12.92], [0.0, 4.14, 14.99], [2.07, 6.21, 14.99], [2.07, 6.21, 17.06], [0.0, 6.21, 17.06], [2.07, 4.14, 17.06], [0.0, 4.14, 19.13], [2.07, 6.21, 19.13], [2.07, 6.2, 21.18], [0.0, 6.66, 21.2], [1.61, 4.14, 21.05], [0.08, 4.14, 23.33], [2.13, 5.91, 23.24], [-2.07, 2.12, 25.21], [-0.0, 6.18, 25.02], [2.11, 4.14, 25.36], [-2.06, 4.13, 50.89], [3.84, 4.32, 50.82], [0.32, 3.93, 50.82], [0.0, 6.2, 49.21], [0.0, 2.05, 49.04], [-2.0, 2.08, 47.37], [2.01, 2.05, 47.38], [2.07, 4.13, 45.93], [-2.07, 4.13, 45.93], [-0.0, 4.23, 44.48], [-0.0, 8.16, 44.48], [0.01, 2.06, 42.75], [0.0, 6.2, 42.75], [-1.96, 6.2, 41.03], [1.97, 6.2, 41.03], [-2.07, 4.13, 39.58], [2.07, 4.13, 39.58], [-0.0, 0.09, 38.13], [-0.0, 4.02, 38.13], [0.01, 6.2, 36.4], [0.0, 2.06, 36.4], [-1.96, 2.06, 34.68], [1.97, 2.06, 34.68], [2.07, 4.13, 33.23], [-2.07, 4.13, 33.23], [0.01, 4.25, 31.78], [-0.01, 8.16, 31.77], [-0.0, 2.07, 30.08], [0.0, 6.2, 30.04], [-1.98, 6.04, 28.38], [-2.15, 2.26, 28.37], [2.09, 4.14, 27.29]], "relaxed_positions_A": [[-4.13, 4.15, 7.02], [2.05, 2.05, 6.71], [-2.07, 6.21, 8.73], [-0.0, 2.06, 8.79], [-2.07, 4.14, 8.79], [0.0, 8.28, 10.92], [-2.07, 6.21, 10.86], [2.07, 2.07, 12.92], [0.0, 2.07, 12.92], [-2.07, 4.14, 12.92], [0.0, 0.0, 14.99], [2.07, 2.07, 14.99], [2.07, 2.07, 17.06], [0.0, 2.07, 17.06], [-2.07, 4.14, 17.06], [0.0, 0.0, 19.13], [2.07, 2.07, 19.13], [2.06, 2.08, 21.18], [0.0, 1.62, 21.16], [-1.66, 4.14, 21.31], [4.08, 4.14, 23.31], [2.0, 2.4, 23.24], [-2.07, 6.18, 25.2], [0.0, 2.12, 25.22], [-2.1, 4.14, 24.85], [0.01, 4.15, 7.02], [2.05, 6.19, 6.71], [2.07, 6.21, 8.73], [-0.0, 6.2, 8.79], [2.07, 4.14, 8.79], [0.0, 4.14, 10.92], [2.07, 6.21, 10.86], [2.07, 6.21, 12.92], [0.0, 6.21, 12.92], [2.07, 4.14, 12.92], [0.0, 4.14, 14.99], [2.07, 6.21, 14.99], [2.07, 6.21, 17.06], [0.0, 6.21, 17.06], [2.07, 4.14, 17.06], [0.0, 4.14, 19.13], [2.07, 6.21, 19.13], [2.07, 6.19, 21.18], [0.0, 6.63, 21.22], [1.62, 4.14, 21.04], [0.07, 4.15, 23.31], [2.13, 5.88, 23.24], [-2.07, 2.11, 25.2], [0.0, 6.18, 25.05], [2.12, 4.14, 25.44], [-2.06, 4.14, 50.94], [3.84, 4.32, 50.87], [0.32, 3.94, 50.86], [-0.0, 6.2, 49.25], [-0.0, 2.06, 49.09], [-2.01, 2.08, 47.42], [2.0, 2.05, 47.42], [2.06, 4.14, 45.98], [-2.08, 4.14, 45.98], [-0.01, 4.24, 44.52], [-0.01, 8.17, 44.52], [0.0, 2.07, 42.8], [-0.0, 6.21, 42.8], [-1.96, 6.21, 41.07], [1.97, 6.21, 41.08], [-2.08, 4.14, 39.62], [2.06, 4.14, 39.63], [-0.01, 0.1, 38.17], [-0.01, 4.03, 38.17], [0.0, 6.21, 36.45], [-0.0, 2.07, 36.45], [-1.96, 2.07, 34.72], [1.97, 2.07, 34.73], [2.06, 4.14, 33.27], [-2.08, 4.14, 33.28], [0.0, 4.24, 31.84], [-0.01, 8.17, 31.84], [-0.0, 2.07, 30.13], [-0.0, 6.21, 30.12], [-1.97, 6.04, 28.43], [-2.18, 2.25, 28.43], [2.09, 4.15, 27.36]], "largest_force_eV_per_A": 0.06}, "notes_on_the_results": {"known_limit": "Our DFT code often warns that a k-mesh, which is shifted off Γ, lacks the crystal's symmetry. For 107 bulk crystals with that warning, the HSE06 gaps were within 0.1 eV of VASP's. Its effect on the slabs is untested. ", "warnings": ["Cu₂CdGeTe₄'s bare levels, and so the dipole, are those of its partly filled plane, and may be far from a real surface's. So may the line-up, where the crystals hardly bond.", "Alone, the slab of Cu₂CdGeTe₄ has rearranged, moving an atom of Cu by 1.4 Å. Its bare levels are that slab's, and the work is measured against it."]}, "run_times": ["structure search with the learned potential PET-MAD and D3 (82 atoms): 236 s on 16 vCPUs (AMD EPYC).", "r²SCAN+rVV10 potentials and edges of a bulk crystal in our DFT code, 2 runs (5 to 8 atoms): 4 to 7 s each on 16 vCPUs (AMD EPYC).", "HSE06 band edges of a bulk crystal in our DFT code, 2 runs (5 to 8 atoms): 7 to 37 s each on 16 vCPUs (AMD EPYC).", "r²SCAN+rVV10 relaxation of a slab in our DFT code, 5 runs (32 to 82 atoms): 47 to 1,020 s each on 16 vCPUs (AMD EPYC, Intel Xeon).", "r²SCAN+rVV10 single point of a slab in our DFT code, 5 runs (32 to 82 atoms): 20 to 179 s each on 16 vCPUs (AMD EPYC)."]}